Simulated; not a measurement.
{"formula": "Au2ZnAl6", "space_group": "Immm", "property": "Bader charges", "method": {"name": "r²SCAN, with Bader's analysis of the density", "program": "our DFT code", "known_error": "In our tests on over 100 crystals, our DFT code's and VASP's mean charges of an element differed by 0.01 e in the median, and by about 0.3 e at most, in perchlorates, where our DFT code's match a calculation with all the electrons."}, "notes": ["Sites are numbered by element in the order of the structure's list, and are given only where an element's atoms differ by 0.05 e or more.", "A Bader charge is not an oxidation state: in a salt it's usually smaller, and in an alloy it also counts how the atoms share the space.", "Our own script averages the atoms' charges, and gives any maximum of the density on a bond between two like atoms of a non-metal or metalloid to those atoms.", "Electrons between the atoms, as in an electride, count as an atom's unless the density has a maximum there.", "The values leave out spin–orbit coupling."], "structure": {"cell": {"a": 4.219, "b": 5.98, "c": 12.677}, "sites": [["Au", "4i", 0, 0, 0.3341], ["Zn", "2a", 0, 0, 0], ["Al", "4h", 0, 0.2534, 0.5], ["Al", "8l", 0, 0.2473, 0.1658]], "relaxed_in": "r²SCAN", "starting_structure": "a guess, made by putting other elements into another crystal's structure, and relaxing or resizing it with learned potentials"}, "values": {"mean_charges_e": {"Au": -3.8, "Zn": -2.59, "Al": 1.7}, "charges_of_unlike_sites_e": {"Al1": 1.59, "Al2": 1.75}, "mean_basin_volumes_Å3": {"Au": 38.5, "Zn": 29.0, "Al": 9.0}}, "ground_state": {"method": "r²SCAN", "program": "our DFT code", "energy_above_hull_meV_per_atom": 0, "magnetic_order": "none"}, "run_times": {"this_property": ["Our DFT code, r²SCAN single point with Bader charges (9 atoms, 540 k-points): 24 s on 4 vCPUs (AMD EPYC)."]}}